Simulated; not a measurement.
{"series": "Ga at the Σ3 (112)[1-10] symmetric tilt boundary of fcc metals", "what_changes": "the host", "about": "These values are gathered from the members' own records, and the series may have further members that aren't given here. A pair of members is compared in the methods that have both. The methods disagree on it if two put it in opposite orders, each by more than any stated margin, and it's otherwise too close to tell if one is within that margin. Signs are counted likewise. A percentage is null where the mean size is within the margin. Agreement between methods doesn't show that they're right.", "quantities": [{"quantity": "segregation energy, in eV: the guest's lowest form at the boundary less its lowest in the bulk, so negative where it's bound", "methods_and_checks": ["r²SCAN relaxations, from a learned potential's search, with the other methods as single points on those structures, scaled to their own lattices. They're at 0 K, with one guest in a small periodic cell. In our tests on 14 cases in metals, twice the area moved the lowest segregation energy by 0.04 eV on average (6% of the mean size, and at most 0.20 eV), and the change in the work of separation by 0.05 eV on average (5% of the mean size, and at most 0.39 eV). Harder searches on other potentials found a form over 0.05 eV lower, in the bulk or at the boundary, in none of 40 random cases, and on the faces in 1 of 40. This sort missed its lab check, of segregation energies in metals. Differences between guests' enthalpies in one metal were off by 0.43 eV, or 139% of their measured size. The median of three of our higher-energy boundaries stood for a polycrystal. Ours is the lowest site's energy at 0 K, while a measurement is made hot, and averages over many sites."], "members": [{"member": "Al", "r²SCAN": -0.18, "PBEsol": -0.12, "RPBE": -0.13}, {"member": "Cu", "r²SCAN": -0.06, "PBEsol": -0.08, "RPBE": -0.04}], "agreement": {"margin": 0.05, "all methods": {"on_each_member's_sign": {"agree": 1, "disagree": 0, "too_close_to_tell": 1}, "on_each_pair's_order": {"agree": 0, "disagree": 0, "too_close_to_tell": 1}}, "PBEsol against r²SCAN": {"on_each_member's_sign": {"agree": 2, "disagree": 0}, "on_each_pair's_order": {"agree": 0, "disagree": 0, "too_close_to_tell": 1}, "mean_difference": 0.02, "mean_absolute_difference_as_percent_of_the_mean_size": 33.3, "mean_absolute_difference_in_changes_between_members_as_percent_of_their_mean_size": 66.7}, "RPBE against r²SCAN": {"on_each_member's_sign": {"agree": 1, "disagree": 0, "too_close_to_tell": 1}, "on_each_pair's_order": {"agree": 1, "disagree": 0}, "mean_difference": 0.035, "mean_absolute_difference_as_percent_of_the_mean_size": 29.2, "mean_absolute_difference_in_changes_between_members_as_percent_of_their_mean_size": 25.0}}}, {"quantity": "change in the ideal work of separation, in eV for each guest, when the boundary is parted into two free faces, with the guest in its lowest form on or just under either face", "methods_and_checks": ["r²SCAN relaxations, from a learned potential's search, with the other methods as single points on those structures, scaled to their own lattices. They're at 0 K, with one guest in a small periodic cell. In our tests on 14 cases in metals, twice the area moved the lowest segregation energy by 0.04 eV on average (6% of the mean size, and at most 0.20 eV), and the change in the work of separation by 0.05 eV on average (5% of the mean size, and at most 0.39 eV). Harder searches on other potentials found a form over 0.05 eV lower, in the bulk or at the boundary, in none of 40 random cases, and on the faces in 1 of 40. This sort passed its lab check, of the sign of a guest's effect on cohesion in metals. Most of those measurements are loose, and the size of the change is unchecked."], "members": [{"member": "Al", "r²SCAN": -0.27, "PBEsol": -0.26, "RPBE": -0.33}, {"member": "Cu", "r²SCAN": -0.42, "PBEsol": -0.4, "RPBE": -0.32}], "agreement": {"margin": 0.05, "all methods": {"on_each_member's_sign": {"agree": 2, "disagree": 0}, "on_each_pair's_order": {"agree": 0, "disagree": 0, "too_close_to_tell": 1}}, "PBEsol against r²SCAN": {"on_each_member's_sign": {"agree": 2, "disagree": 0}, "on_each_pair's_order": {"agree": 1, "disagree": 0}, "mean_difference": 0.015, "mean_absolute_difference_as_percent_of_the_mean_size": 4.3, "mean_absolute_difference_in_changes_between_members_as_percent_of_their_mean_size": 6.7}, "RPBE against r²SCAN": {"on_each_member's_sign": {"agree": 2, "disagree": 0}, "on_each_pair's_order": {"agree": 0, "disagree": 0, "too_close_to_tell": 1}, "mean_difference": 0.02, "mean_absolute_difference_as_percent_of_the_mean_size": 23.2, "mean_absolute_difference_in_changes_between_members_as_percent_of_their_mean_size": 106.7}}}]}